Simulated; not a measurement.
{"reaction": "ZrCl4 + In(CH3)3 → Zr(CH3)Cl3 + In(CH3)2Cl", "what": "Exchange of ligands in the gas: Cl on Zr changes places with CH3 on the In of In(CH3)3.", "about": "One reaction of two uncharged molecules in the gas. The first is a precursor for atomic layer or chemical vapour deposition, a fragment of one or the product of its earlier exchanges, and the other a co-reactant, etchant, by-product or radical that it may meet. Such reactions run where doses overlap, and are only analogues of those on a surface. The reaction was listed by rule, so the same pair may react faster in another way, and its molecules may never have been made. Each is taken as a monomer, though some, such as BH3 and many of Al's, dimerise. Formulas show which atoms are joined, and no multiple bonds.", "method": {"program": "PySCF 2.15.1, in Gaussian basis sets with density fitting. Elements beyond Kr have scalar-relativistic core potentials, and lighter ones no relativity.", "search": "The learned potential OrbMol-v2 searched each molecule's shapes, conformers and spins. It sought the path from random guesses with the bonds half made, and by drawing the free molecules together, and followed each saddle down on both sides. Isomers of one complex are taken to interconvert freely.", "structures": "The lowest few forms of each molecule and the lowest path's saddles were relaxed in ωB97X-D3(BJ), in def2-TZVP with def2-SVP on C and H. So were that path's intermediates, and the reactants' complex and the deepest one where the potential binds them by over 34 kJ/mol, in one whole spin. That functional also gave the harmonic vibrations (by finite differences), the dipoles, the Mayer bond orders and the Hirshfeld charges, whose free atoms are spherical, spin-restricted Hartree–Fock ones.", "energies": "Single points on those structures in def2-TZVPD, with no counterpoise correction. ωB97M-V is the main method, and each molecule has the spin that is lowest in it. Open shells are unrestricted, and so is a singlet saddle, pair's complex or molecule with a partly filled d shell, where ωB97X-D3(BJ) finds that lower. Those states were tested for stability only in that functional, from which the others start. The d⁰ molecules of Cr, Ru and Os were tested too, unless a doubt says otherwise, but are taken as open shells only where all four functionals prefer that by 8 kJ/mol or more, since exact exchange favours it. Other singlet molecules are restricted and untested. r²SCAN has no exact exchange, and usually puts barriers too low. Spin–orbit coupling is left out, but for the levels of free O, OH and halogen atoms, which are from separate first-order PBE0 runs in our DFT code.", "CCSD(T)": "On restricted Hartree–Fock orbitals with a frozen core, in def2-TZVPP, plus MP2's change on going to def2-QZVPP. It isn't extrapolated to a complete basis. Transition metals' outer s and p shells, and the d shells of Ga to Br and In to I, are correlated in these valence bases with no counterpoise correction, which overbinds their saddles and complexes (by up to 26 kJ/mol, or 39%, in a few tests in MP2).", "thermal_terms": "Ideal gases at 1 bar, of rigid rotors with unscaled harmonic vibrations, each in one conformer. The entropy of modes under about 100 cm⁻¹ is damped by Grimme's formula. All the methods share these terms.", "rates": "Transition-state theory from the free reactants over each saddle, with Eckart's tunnelling. That is in series with their meeting, as hard spheres 5 Å across, and with the products' parting, by detailed balance with such a meeting (or for a single product, with its falling apart at kT/h). They're forward rates, in the limit of high pressure, with any complex in a steady state. An error of 10 kJ/mol changes one eightfold at 300 °C. The shared entropies' error can be tenfold too, and isn't in the spread."}, "known_errors": ["Against measurements on small molecules, ωB97M-V missed three of our five marks. Its reaction enthalpies are off by 7 kJ/mol on average (8%) in 27 cases with no transition metal, which passed, and by 20 (24%) in 14 with one, which missed. Its 16 rates of abstraction are off threefold on average, which passed. Its 12 other rates are off twentyfold, and their changes between like cases by 106%, which missed. The worst are its only two of transition metals: Ti(NMe2)4 with NH3 is ten million times too slow, for no known reason, and Fe(CO)4 with H2, which changes spin, 20,000 times too fast. Its 20 activation energies are off by 7 kJ/mol (42%), which missed. In that order CCSD(T), which lacks that Ti case, is off by 6%, 16%, elevenfold, eightfold and 21%. Four more cases have no calculated rate. Nearly all the rates are of silanes and germanes, and none is of Mo, W, Ru, Rh or Ir, nor of an exchange between centres, a silylation, an addition to an oxo or a transfer of O.", "In 47 random cases with a rate, most of them small, a separate search from other random starts gave one over ten times higher in 1 (2%), by 300,000 times, and over ten times lower in 2.", "DFT refines only the potential's lowest saddle for a stage, unless that fails. "], "molecules": {"ZrCl4": {"spin": "singlet", "reacting_bonds": ["Zr–Cl 2.31 Å, order 1.12"], "charges_e": ["Zr +0.63"], "dipole_D": 0.01, "symmetry_number": 12}, "In(CH3)3": {"spin": "singlet", "reacting_bonds": ["In–C 2.15 Å, order 1.03"], "charges_e": ["In +0.60"], "dipole_D": 0.01, "symmetry_number": 6}, "Zr(CH3)Cl3": {"spin": "singlet", "reacting_bonds": ["Zr–C 2.17 Å, order 1.09"], "charges_e": ["Zr +0.66"], "dipole_D": 1.37, "symmetry_number": 3}, "In(CH3)2Cl": {"spin": "singlet", "reacting_bonds": ["In–Cl 2.36 Å, order 0.92"], "charges_e": ["In +0.62"], "dipole_D": 3.84, "symmetry_number": 2}}, "reaction_enthalpy_at_298_K_kJ_mol": {"ωB97M-V": 21.4, "PW6B95-D3(BJ)": 22.1, "PBE0-D3(BJ)": 21.5, "r²SCAN-D4": 21.0, "CCSD(T)": 27.1, "range": "6.1 kJ/mol, 27% of their mean size", "signs": "agree"}, "of_which_zero_point_kJ_mol": -0.6, "reaction_entropy_at_298_K_J_mol_K": 8.9, "ωB97M-V_reaction_free_energy_at_1_bar_kJ_mol": {"100 °C": 17.8, "200 °C": 16.4, "300 °C": 14.9, "400 °C": 13.4}, "paths": [{"whole_spin": "singlet", "tries": 64, "path": "The lowest found. A lower one may exist.", "stages": [{"no_barrier": "On the potential the free reactants can fall together into an intermediate with both the old and the new bonds with no barrier. ωB97X-D3(BJ) single points at 19 places on that approach, from +2 to -70 kJ/mol over those molecules in their lowest spins, show none over 4 kJ/mol, though one between two of them wouldn't show, and that functional and basis tend to bind more than ωB97M-V does."}, {"no_barrier": "On the potential the free products can fall together into an intermediate with both the old and the new bonds with no barrier. ωB97X-D3(BJ) single points at 20 places on that approach, from +2 to -103 kJ/mol over those molecules in their lowest spins, show none over 4 kJ/mol, though one between two of them wouldn't show, and that functional and basis tend to bind more than ωB97M-V does."}], "lowest_complexes_found": [{"what": "the products' complex", "enthalpy_over_the_free_reactants_at_298_K_kJ_mol": {"ωB97M-V": -73.0, "PW6B95-D3(BJ)": -69.7, "PBE0-D3(BJ)": -69.5, "r²SCAN-D4": -70.7, "range": "3.5 kJ/mol, 5% of their mean size", "signs": "agree"}, "entropy_at_298_K_J_mol_K": -158.6, "parting": ["Zr–Cl 2.57 Å, order 0.59", "In–C 4.40 Å, order 0.00"], "forming": ["Zr–C 2.17 Å, order 1.16", "In–Cl 2.55 Å, order 0.45"], "other_bonds_between_the_two": ["Cl–In 2.59 Å, order 0.40"], "charge_on_the_first_reactants_atoms_e": -0.16}, {"what": "the reactants' complex", "enthalpy_over_the_free_reactants_at_298_K_kJ_mol": {"ωB97M-V": -33.4, "PW6B95-D3(BJ)": -38.2, "PBE0-D3(BJ)": -31.0, "r²SCAN-D4": -28.8, "range": "9.4 kJ/mol, 29% of their mean size", "signs": "agree"}, "entropy_at_298_K_J_mol_K": -188.0, "parting": ["Zr–Cl 2.51 Å, order 0.70", "In–C 2.20 Å, order 0.78"], "forming": ["Zr–C 2.73 Å, order 0.33", "In–Cl 2.60 Å, order 0.41"], "other_bonds_between_the_two": ["Zr–In 2.93 Å, order 0.17", "Zr–C 2.73 Å, order 0.32"], "charge_on_the_first_reactants_atoms_e": -0.2}]}], "rates": {"no_saddle": "The methods enter only by the reaction's free energy, so their agreement says nothing of the rate's error.", "°C": [100, 200, 300, 400], "log10_rate_constant_cm3_per_molecule_and_s": {"ωB97M-V": [-12.1, -11.4, -10.9, -10.6], "PW6B95-D3(BJ)": [-12.2, -11.5, -11.0, -10.6], "PBE0-D3(BJ)": [-12.1, -11.4, -10.9, -10.6], "r²SCAN-D4": [-12.1, -11.4, -10.9, -10.6], "CCSD(T)": [-12.9, -12.0, -11.4, -11.0], "range": [0.8, 0.6, 0.5, 0.4]}, "ωB97M-V_log10_chance_per_collision": [-2.5, -1.8, -1.4, -1.1], "ωB97M-V_limited_at_300_°C_by": "the products' parting, so this is only a ceiling, and the need to line up can make the real rate far lower"}, "run_times": ["search over shapes, conformers and spins, with the learned potential OrbMol-v2, 4 runs (5 to 13 atoms): 13 to 25 s each on 4 vCPUs (AMD EPYC, Intel Xeon).", "ωB97X-D3(BJ) relaxations and vibrations, and single points in four functionals, in PySCF, 2 runs (5 to 8 atoms): 164 to 178 s each on 8 vCPUs (AMD EPYC).", "ωB97X-D3(BJ) relaxations and vibrations, and single points in four functionals, in PySCF, 2 runs (10 to 13 atoms): 224 to 356 s each on 4 vCPUs (AMD EPYC).", "search for a reaction's path, with the learned potential OrbMol-v2 (18 atoms): 489 s on 16 vCPUs (AMD EPYC).", "ωB97X-D3(BJ) single points along a path, in PySCF, 2 runs (18 atoms): 429 to 542 s each on 16 vCPUs (AMD EPYC, Intel Xeon).", "ωB97X-D3(BJ) relaxation of a complex, its vibrations, and single points in four functionals, in PySCF, 3 runs (18 atoms): 1,509 to 2,437 s each on 16 vCPUs (AMD EPYC, Intel Xeon).", "CCSD(T) in a triple-zeta basis, and MP2 in that and a quadruple-zeta one, in PySCF, 4 runs (5 to 13 atoms): 273 to 583 s each on 8 vCPUs (AMD EPYC)."]}